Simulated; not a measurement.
{"formula": "Sr5Al2Si2N8", "space_group": "Pbcn", "property": "band gap", "method": {"name": "HSE06, without phonons or spin–orbit coupling, but for the values that name the coupling", "program": "dft", "known_error": "In our tests on 150 semiconductors to which it gave 1 to 4 eV, HSE06 missed the measured gap by 0.3 eV on average, and was up to about 1 eV too narrow in ionic ones."}, "values": {"band_gap_eV": 3.72, "gap_type": "direct", "valence_top_at": "Γ", "conduction_bottom_at": "Γ", "least_direct_gap_eV": 3.72, "band_gap_with_spin_orbit_eV": 3.72}, "structure": {"cell": {"a": 9.58, "b": 6.367, "c": 16.011}, "sites": [["Sr", "4c", 0, 0.1472, 0.25], ["Sr", "8d", 0.1448, 0.1295, 0.5773], ["Sr", "8d", 0.1948, 0.1702, 0.8985], ["Al", "8d", 0.1452, 0.4248, 0.7391], ["Si", "8d", 0.0058, 0.4081, 0.4304], ["N", "8d", 0.0127, 0.442, 0.8368], ["N", "8d", 0.0428, 0.1508, 0.4137], ["N", "8d", 0.134, 0.4839, 0.0038], ["N", "8d", 0.2339, 0.1606, 0.7364]], "relaxed_in": "r²SCAN", "starting_structure": "a guess, made by putting other elements into another crystal's structure, and relaxing or resizing it with learned potentials"}, "ground_state": {"method": "r²SCAN", "program": "dft", "energy_above_hull_meV_per_atom": 0, "band_gap_eV": 3.01, "magnetic_order": "none"}, "notes_on_the_results": {"notes": ["Spin–orbit coupling doesn't change the gap in r²SCAN on this structure, and so is taken not to change HSE06's."]}, "run_times": {"this_property": ["HSE06 single point with band energies (68 atoms, 6 k-points, bands at 6 k-points): 57 s on 32 vCPUs (AMD EPYC).", "r²SCAN+SOC single point with band energies (68 atoms, 12 k-points, with a search for the band edges over many further k-points): 80 s on 16 vCPUs (AMD EPYC).", "Together these used 52 vCPU-minutes.", "Of these, the runs added for a study of the band edges with spin–orbit coupling (methods run: r²SCAN+SOC) used 21 vCPU-minutes.", "A calculation may also rest on runs that weren't added for it."]}}